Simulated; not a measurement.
{"material": "Pm-3m MgPd(110) on I-42d AgGaS₂(110)", "family": "metals on semiconductors and insulators", "design": {"substrate": "AgGaS2", "film": "MgPd", "fit": 1}, "method": "One abrupt interface between two stoichiometric slabs in vacuum, at 0 K, with the film strained to the substrate. Indices are on the axes of each space group's standard setting. Each crystal was relaxed beforehand in r²SCAN+rVV10 in VASP. The learned potential PET-MAD ranked its faces and endings, and with D3 chose the arrangement, and but for magnetic metals and some other magnets set the film's thinning and inner displacements and each slab's far face, which DFT holds as they are. r²SCAN+rVV10 in our DFT code (PAW, 480 eV, dipole correction) relaxed up to 6 Å on each side of the interface, and the same atoms of each slab alone, for up to three pairs of endings. The values are those of the pair with the highest work of separation less the cost of its two cuts, which is the potential's less what the bare slabs gain in DFT. Band edges are those of the unstrained bulk crystals in HSE06, plus any spin–orbit shift from r²SCAN in VASP, lined up by the atoms' potentials in each slab's middle, and followed to the interface along any field there.", "check_against_measurements": {"summary": "The barriers were compared with published measurements on 249 pairs, whatever face was measured and with a pair's two barriers related by its measured gap, and were 0.45 eV off for electrons and 0.53 for holes (root mean square), with the largest misses on wide gaps. Their differences between two substrates under one metal beat predicting none, though for electrons only narrowly without the gaps of over 5 eV, but those between two metals on one substrate didn't: they were 0.44 eV off against 0.38, though 70% of those measured at 0.2 eV or more had the right sign. The works were compared with those of 62 pairs, mostly from liquid drops on ceramics or glass and then raised by 28% (the median by which the solid metals' calculated surface energies exceed their liquids' measured surface tensions), and were 0.76 J/m² too high on average, most of all on nitrides, SiC and diamond, and their differences were worse than predicting none (1.04 against 0.54 J/m²). The dipole is unchecked. Where two metals' barriers were calculated to differ by 0.65 eV or more, the measured difference was typically a third of that, so a ranking of metals is the calculation's, and may not hold in real contacts. The 25 electron barriers that were calculated at 0.6 eV or less, with 1.5 eV or more for holes, were 0.5 eV too low on average. About a fifth of the library was added after this comparison: most of its magnets, ordered alloys and semimetals, every crystal of over 24 atoms, and those with Pr, Nd or a noble gas. Eleven electron barriers with those metals, seven of them Cr's, were then 0.77 eV off, or 0.43 without Cr on BN, which was 2.2 eV too low. Three more were stopped unfinished.", "properties": {"electron barrier": {"bar": "missed, with an error in a change of substrate of 0.63 eV, against a bar of 0.40 and 1.31 for predicting no change", "least_change_taken_as_resolved": "0.65 eV"}, "hole barrier": {"bar": "missed, with an error in a change of substrate of 0.80 eV, against a bar of 0.40 and 1.71 for predicting no change", "least_change_taken_as_resolved": "0.8 eV"}}, "failed": {"a barrier's change between two metals on one substrate": "an error of 0.44 eV, against a bar of 0.40 and 0.38 for predicting no change", "work of separation": "an error in a change of 1.04 J/m², against a bar of 0.45 and 0.54 for predicting no change"}}, "warnings": ["Nothing tests whether the two crystals would react, or whether this interface could be grown. Other faces, endings or oxygen contents can give very different values."], "caution": "Some of these results are doubtful; see the notes after them.", "substrate": {"formula": "AgGaS2", "space_group": "I-42d", "lattice_lengths_A": [5.735, 5.735, 10.313], "face": "(110)", "cells_in_the_ending": 1, "outer_planes_before_relaxing": "AgGaS, S at 0.3 Å, AgGaS at 2.1 Å, S at 2.3 Å", "hse06_gap_eV": 2.27, "r2scan_rvv10_gap_without_spin_orbit_coupling_eV": 1.56, "spin_orbit_coupling_included": true, "bare_ionisation_energy_eV": 6.52, "bare_electron_affinity_eV": 4.25}, "film": {"formula": "MgPd", "space_group": "Pm-3m", "lattice_lengths_A": [3.142, 3.142, 3.142], "face": "(110)", "cells_in_the_ending": 1, "outer_planes_before_relaxing": "MgPd, MgPd at 2.2 Å", "note": "The lattice lengths are the unstrained crystal's, and the bare levels the strained film's.", "bare_work_function_eV": 4.15}, "fit": "6 cells of MgPd(110) on 2 of AgGaS₂(110), with [001] along [1-11], in 83.6 Å² and 160 atoms; the film is strained by +4.4% and −4.4% in the plane and −0.5% along its normal", "values": {"electron_barrier_eV": 0.76, "hole_barrier_eV": 1.51, "work_of_separation_J_per_m2": 1.36, "shortest_distance_across_A": 2.43, "interface_dipole_eV": -0.86}, "standard_errors": {}, "definitions": {"electron_barrier_eV": "The substrate's conduction edge less the Fermi level.", "hole_barrier_eV": "The Fermi level less the substrate's valence edge.", "work_of_separation_J_per_m2": "The energy to part the interface into two relaxed slabs, with the film still strained.", "shortest_distance_across_A": "The shortest distance between an atom of the substrate and one of the film.", "interface_dipole_eV": "How far joining raises the film's levels against the substrate's, from where a common vacuum level puts them."}, "search": ["the learned potential PET-MAD, with D3's dispersion, relaxed 32 placings, and has a work of separation of 1.44 J/m² for this one", "AgGaS₂ ends, before relaxing and in one cell of its face, in AgGaS, S at 0.3 Å, AgGaS at 2.1 Å, S at 2.3 Å", "MgPd ends, before relaxing and in one cell of its face, in MgPd, MgPd at 2.2 Å"], "other_endings": [], "bonding": "shortest distance across 2.43 Å (Pd–Ga, the film's atom first); contacts within 1.17 times their covalent radii and 0.7 Å of both atoms' shortest: Pd–Ga 3.6 per nm² at 2.43–2.66 Å, Pd–S 3.6 per nm² at 2.48–2.59 Å, Mg–S 7.2 per nm² at 2.49–2.70 Å, Pd–Ag 3.6 per nm² at 2.71–2.83 Å, Mg–Ag 4.8 per nm² at 2.73–3.15 Å, Mg–Ga 2.4 per nm² at 2.86–2.99 Å", "structure": {"cell_A": [[6.56, 0.0, 0.0], [-3.094, 12.75, 0.0], [0.0, 0.0, 48.0]], "symbols": "S Ag Ga S S Ag Ga S S Ag Ga S S Ag Ga S S Ag Ga S S Ag Ga S S Ag Ga S S Ag Ga S S Ag Ga S S Ag Ga S S Ag Ga S S Ag Ga S S Ag Ga S S Ag Ga S S Ag Ga S S Ag Ga S S Ag Ga S S Ag Ga S S Ag Ga S S Ag Ga S S Ag Ga S S Ag Ga S Mg Pd Mg Pd Mg Pd Mg Pd Mg Pd Mg Pd Mg Pd Mg Pd Mg Pd Mg Pd Mg Pd Mg Pd Mg Pd Mg Pd Mg Pd Mg Pd Mg Pd Mg Pd Mg Pd Mg Pd Mg Pd Mg Pd Mg Pd Mg Pd Mg Pd Mg Pd Mg Pd Mg Pd Mg Pd Mg Pd Mg Pd Mg Pd Mg Pd Mg Pd Mg Pd Mg Pd", "substrate_atoms": 88, "positions_from_the_learned_potential_A": [[2.85, 5.71, 6.96], [2.27, 3.53, 7.94], [6.1, 0.16, 7.99], [0.04, 2.32, 7.62], [-0.56, 5.52, 9.38], [0.41, 12.63, 9.27], [5.77, 3.25, 9.51], [3.64, 2.44, 9.73], [0.32, 2.53, 11.39], [6.54, 0.02, 11.57], [2.5, 3.18, 11.55], [2.63, 5.46, 11.67], [3.42, 2.27, 13.42], [-0.77, 3.19, 13.57], [3.28, -0.0, 13.57], [-0.44, 5.7, 13.73], [2.84, 5.7, 15.45], [2.51, 3.19, 15.6], [0.0, 0.0, 15.6], [0.14, 2.27, 15.76], [-0.63, 5.46, 17.48], [3.28, 0.0, 17.63], [-0.77, 3.19, 17.63], [3.61, 2.51, 17.78], [0.33, 2.51, 19.5], [0.0, 0.0, 19.66], [2.51, 3.19, 19.66], [2.65, 5.46, 19.81], [3.42, 2.27, 21.53], [-0.77, 3.19, 21.68], [3.28, -0.0, 21.68], [-0.44, 5.7, 21.84], [2.82, 5.77, 23.62], [2.39, 3.27, 23.58], [6.53, 0.0, 23.68], [0.1, 2.26, 23.87], [-0.52, 5.43, 25.49], [3.27, 0.24, 25.68], [5.7, 3.17, 25.72], [3.47, 2.76, 25.85], [0.34, 2.73, 27.6], [0.56, 0.13, 27.63], [2.77, 1.99, 27.92], [2.77, 5.77, 28.37], [1.3, 12.08, 6.96], [0.72, 9.91, 7.94], [4.55, 6.54, 7.99], [-1.5, 8.69, 7.62], [-2.11, 11.9, 9.38], [1.96, 6.26, 9.27], [4.22, 9.62, 9.51], [2.09, 8.81, 9.73], [-1.23, 8.91, 11.39], [4.99, 6.39, 11.57], [0.95, 9.56, 11.55], [1.08, 11.84, 11.67], [1.88, 8.64, 13.42], [-2.32, 9.56, 13.57], [1.73, 6.38, 13.57], [-1.99, 12.07, 13.73], [1.29, 12.07, 15.45], [0.96, 9.56, 15.6], [-1.55, 6.38, 15.6], [-1.4, 8.64, 15.76], [-2.18, 11.83, 17.48], [1.73, 6.38, 17.63], [4.24, 9.56, 17.63], [2.07, 8.89, 17.78], [-1.21, 8.89, 19.5], [-1.55, 6.38, 19.66], [0.96, 9.56, 19.66], [1.1, 11.83, 19.81], [1.88, 8.64, 21.53], [-2.32, 9.56, 21.68], [1.73, 6.38, 21.68], [-1.99, 12.07, 21.84], [1.28, 12.06, 23.57], [1.02, 9.53, 23.74], [-1.55, 6.4, 23.7], [-1.37, 8.66, 23.9], [-2.08, 11.79, 25.46], [1.87, 6.23, 26.05], [4.22, 9.52, 25.76], [2.07, 8.82, 25.94], [-1.18, 9.25, 27.74], [-0.79, 6.25, 27.8], [1.22, 9.77, 27.84], [1.37, 12.09, 27.74], [-0.47, 10.07, 41.04], [-2.08, 12.19, 40.75], [-0.44, 12.19, 38.69], [-2.11, 10.06, 38.72], [-0.47, 10.06, 36.53], [-2.08, 12.19, 36.53], [-0.44, 12.2, 34.33], [-2.09, 10.08, 34.38], [-0.52, 10.08, 32.18], [-2.06, 12.21, 32.06], [-0.36, 12.1, 29.68], [-2.13, 10.14, 29.95], [-0.53, 5.82, 41.04], [4.42, 7.94, 40.75], [-0.5, 7.94, 38.69], [4.39, 5.81, 38.72], [-0.53, 5.81, 36.53], [4.42, 7.94, 36.53], [-0.5, 7.95, 34.35], [4.38, 5.81, 34.37], [-0.51, 5.82, 32.25], [4.41, 7.94, 32.16], [-0.49, 8.03, 29.93], [4.51, 5.85, 30.16], [5.97, 1.57, 41.04], [4.36, 3.69, 40.75], [-0.56, 3.69, 38.69], [4.33, 1.56, 38.72], [5.97, 1.56, 36.53], [4.36, 3.69, 36.53], [-0.56, 3.68, 34.35], [4.33, 1.56, 34.35], [5.95, 1.57, 32.1], [4.37, 3.71, 32.17], [-0.59, 3.68, 29.73], [4.12, 1.67, 30.03], [2.81, 10.07, 41.04], [1.2, 12.19, 40.75], [2.84, 12.19, 38.69], [1.17, 10.06, 38.72], [2.81, 10.06, 36.53], [1.2, 12.19, 36.53], [2.85, 12.2, 34.32], [1.17, 10.08, 34.35], [2.91, 10.08, 32.23], [1.18, 12.18, 32.13], [2.75, 12.23, 29.92], [1.31, 9.97, 30.26], [2.75, 5.82, 41.04], [1.14, 7.94, 40.75], [2.78, 7.94, 38.69], [1.11, 5.81, 38.72], [2.75, 5.81, 36.53], [1.14, 7.94, 36.53], [2.79, 7.95, 34.36], [1.11, 5.81, 34.38], [2.72, 5.83, 32.2], [1.15, 7.95, 32.24], [2.8, 7.9, 29.72], [0.95, 5.88, 30.07], [2.69, 1.57, 41.04], [1.08, 3.69, 40.75], [2.72, 3.69, 38.69], [1.05, 1.56, 38.72], [2.69, 1.56, 36.53], [1.08, 3.69, 36.53], [2.71, 3.68, 34.33], [1.03, 1.56, 34.33], [2.68, 1.57, 32.19], [1.05, 3.67, 32.12], [2.69, 3.86, 29.97], [1.17, 1.51, 29.99]], "relaxed_positions_A": [[2.85, 5.71, 6.96], [2.27, 3.53, 7.94], [6.1, 0.16, 7.99], [0.04, 2.32, 7.62], [-0.56, 5.52, 9.38], [0.41, 12.63, 9.27], [5.77, 3.25, 9.51], [3.64, 2.44, 9.73], [0.32, 2.53, 11.39], [6.54, 0.02, 11.57], [2.5, 3.18, 11.55], [2.63, 5.46, 11.67], [3.42, 2.27, 13.42], [-0.77, 3.19, 13.57], [3.28, 0.0, 13.57], [-0.44, 5.7, 13.73], [2.84, 5.7, 15.45], [2.51, 3.19, 15.6], [0.0, 0.0, 15.6], [0.14, 2.27, 15.76], [-0.63, 5.46, 17.48], [3.28, 0.0, 17.63], [-0.77, 3.19, 17.63], [3.61, 2.51, 17.78], [0.33, 2.51, 19.5], [0.0, 0.0, 19.66], [2.51, 3.19, 19.66], [2.65, 5.46, 19.81], [3.42, 2.27, 21.53], [-0.77, 3.19, 21.68], [3.28, 0.0, 21.68], [-0.44, 5.7, 21.84], [2.82, 5.75, 23.6], [2.4, 3.22, 23.64], [6.54, 0.01, 23.69], [0.08, 2.26, 23.88], [-0.56, 5.43, 25.49], [3.28, 0.32, 25.55], [5.67, 3.16, 25.75], [3.44, 2.82, 25.97], [0.34, 2.79, 27.6], [0.59, 0.2, 27.62], [2.87, 1.75, 27.97], [2.75, 5.84, 28.34], [1.3, 12.08, 6.96], [0.72, 9.91, 7.94], [4.55, 6.54, 7.99], [-1.5, 8.69, 7.62], [-2.11, 11.9, 9.38], [1.96, 6.26, 9.27], [4.22, 9.62, 9.51], [2.09, 8.81, 9.73], [-1.23, 8.91, 11.39], [4.99, 6.39, 11.57], [0.95, 9.56, 11.55], [1.08, 11.84, 11.67], [1.88, 8.64, 13.42], [-2.32, 9.56, 13.57], [1.73, 6.38, 13.57], [-1.99, 12.07, 13.73], [1.29, 12.07, 15.45], [0.96, 9.56, 15.6], [-1.55, 6.38, 15.6], [-1.4, 8.64, 15.76], [-2.18, 11.83, 17.48], [1.73, 6.38, 17.63], [4.24, 9.56, 17.63], [2.07, 8.89, 17.78], [-1.21, 8.89, 19.5], [-1.55, 6.38, 19.66], [0.96, 9.56, 19.66], [1.1, 11.83, 19.81], [1.88, 8.64, 21.53], [-2.32, 9.56, 21.68], [1.73, 6.38, 21.68], [-1.99, 12.07, 21.84], [1.3, 12.04, 23.54], [1.03, 9.52, 23.77], [-1.56, 6.41, 23.7], [-1.37, 8.66, 23.89], [-2.07, 11.8, 25.46], [1.85, 6.23, 26.0], [4.24, 9.53, 25.77], [2.09, 8.85, 25.96], [-1.15, 9.24, 27.73], [-0.72, 6.17, 27.83], [1.23, 9.84, 27.87], [1.4, 12.17, 27.65], [-0.47, 10.06, 41.09], [-2.08, 12.18, 40.81], [-0.44, 12.18, 38.75], [-2.11, 10.05, 38.78], [-0.47, 10.05, 36.59], [-2.08, 12.18, 36.59], [-0.44, 12.19, 34.37], [-2.09, 10.07, 34.42], [-0.52, 10.07, 32.2], [-2.07, 12.2, 32.1], [-0.34, 12.07, 29.72], [-2.13, 10.14, 29.96], [-0.53, 5.81, 41.09], [4.42, 7.93, 40.81], [-0.5, 7.93, 38.75], [4.39, 5.8, 38.78], [-0.53, 5.8, 36.59], [4.42, 7.93, 36.59], [-0.51, 7.93, 34.39], [4.38, 5.8, 34.4], [-0.52, 5.81, 32.25], [4.4, 7.94, 32.17], [-0.49, 8.02, 29.94], [4.49, 5.85, 30.16], [5.97, 1.56, 41.09], [4.36, 3.68, 40.81], [-0.56, 3.68, 38.75], [4.33, 1.55, 38.78], [5.97, 1.55, 36.59], [4.36, 3.68, 36.59], [-0.56, 3.68, 34.37], [4.34, 1.56, 34.39], [5.97, 1.56, 32.13], [4.36, 3.7, 32.18], [-0.58, 3.67, 29.75], [4.14, 1.67, 30.13], [2.81, 10.06, 41.09], [1.2, 12.18, 40.81], [2.84, 12.18, 38.75], [1.17, 10.05, 38.78], [2.81, 10.05, 36.59], [1.2, 12.18, 36.59], [2.85, 12.19, 34.35], [1.17, 10.06, 34.39], [2.91, 10.07, 32.25], [1.19, 12.18, 32.17], [2.74, 12.23, 29.9], [1.3, 9.97, 30.29], [2.75, 5.81, 41.09], [1.14, 7.93, 40.81], [2.78, 7.93, 38.75], [1.11, 5.8, 38.78], [2.75, 5.8, 36.59], [1.14, 7.93, 36.59], [2.79, 7.94, 34.39], [1.11, 5.8, 34.41], [2.72, 5.82, 32.21], [1.15, 7.95, 32.26], [2.81, 7.93, 29.74], [0.98, 5.87, 30.08], [2.69, 1.56, 41.09], [1.08, 3.68, 40.81], [2.72, 3.68, 38.75], [1.05, 1.55, 38.78], [2.69, 1.55, 36.59], [1.08, 3.68, 36.59], [2.71, 3.67, 34.37], [1.03, 1.55, 34.38], [2.67, 1.56, 32.23], [1.06, 3.66, 32.13], [2.68, 3.85, 29.9], [1.2, 1.49, 30.02]], "largest_force_eV_per_A": 0.014}, "notes_on_the_results": {"known_limit": "The crystals have begun to react or mix, which the values include, where atoms have lost at least half of their shortest bonds to their own crystal and are bonded to the other: 1 S of AgGaS₂ (from Ag to Pd). Against measurements of liquid metals on crystals with a gap, this method's works of separation did worse than predicting no change. They are those of ideal, clean faces, and can be many times the measured ones, above all on diamond, SiC and nitrides. Our DFT code often warns that a k-mesh, which is shifted off Γ, lacks the crystal's symmetry. For 107 bulk crystals with that warning, the HSE06 gaps were within 0.1 eV of VASP's. Its effect on the slabs is untested.", "warnings": ["The joined cell has rearranged, moving an atom of Ga in AgGaS₂ by 1.5 Å, and another search could end elsewhere."]}, "run_times": ["structure search with the learned potential PET-MAD and D3 (160 atoms): 276 s on 16 vCPUs (AMD EPYC).", "r²SCAN+rVV10 potentials and edges of a bulk crystal in our DFT code (8 atoms): 6 s on 16 vCPUs (AMD EPYC).", "HSE06 band edges of a bulk crystal in our DFT code (8 atoms): 11 s on 16 vCPUs (AMD EPYC).", "r²SCAN+rVV10 relaxation of a slab in our DFT code, 3 runs (72 to 160 atoms): 71 to 913 s each on 16 vCPUs (Intel Xeon).", "r²SCAN+rVV10 single point of a slab in our DFT code (160 atoms): 302 s on 60 vCPUs (AMD EPYC).", "r²SCAN+rVV10 single point of a slab in our DFT code, 2 runs (72 to 88 atoms): 67 to 129 s each on 16 vCPUs (AMD EPYC)."]}